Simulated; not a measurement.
{"series": "Sb as a solute at steps", "what_changes": "the surface and its step", "about": "These values are gathered from the members' own records, and the series may have further members that aren't given here. A pair of members is compared in the methods that have both. The methods disagree on it if two put it in opposite orders, each by more than any stated margin, and it's otherwise too close to tell if one is within that margin. Signs are counted likewise. A percentage is null where the mean size is within the margin. Agreement between methods doesn't show that they're right.", "quantities": [{"quantity": "the binding to the step, in eV", "methods_and_checks": [{"for": ["the A step (close-packed, with a square microfacet) on Cu(111)", "the step along [1-11] on Mo(110)"], "about": "Single points in VASP on PBEsol's structures, each stretched to the method's own bulk lattice, at 0 K and with no reconstruction. The method missed our check of whether guests gather at steps: r²SCAN+rVV10 matched 27 of 29 observations on our usual k-mesh, but so does always guessing steps. The cell's size is the largest numerical error that we found. In PBEsol tests of guests on Cu, Mo and Ru, terraces about 1.5 times as wide moved the binding by 0.01 to 0.12 eV, which is 5 to 40% of those over 0.1 eV."}, {"for": ["the B step (close-packed, with a triangular microfacet) on Cu(111)", "the step along [011] on Cu(100)"], "about": "Single points in VASP on PBEsol's structures, each stretched to the method's own bulk lattice, at 0 K and with no reconstruction. The k-mesh is about 1.4 times as dense each way as our usual one. The method missed our check of whether guests gather at steps: r²SCAN+rVV10 matched 27 of 29 observations on our usual k-mesh, but so does always guessing steps. The cell's size is the largest numerical error that we found. In PBEsol tests of guests on Cu, Mo and Ru, terraces about 1.5 times as wide moved the binding by 0.01 to 0.12 eV, which is 5 to 40% of those over 0.1 eV."}], "members": [{"member": "the A step (close-packed, with a square microfacet) on Cu(111)", "r²SCAN+rVV10": 0.45, "PBEsol": 0.4}, {"member": "the B step (close-packed, with a triangular microfacet) on Cu(111)", "note": "The binding is unusually sensitive to the k-mesh.", "r²SCAN+rVV10": 0.42, "PBEsol": 0.38, "RPBE": 0.33}, {"member": "the step along [011] on Cu(100)", "r²SCAN+rVV10": 0.28, "PBEsol": 0.24, "RPBE": 0.24}, {"member": "the step along [1-11] on Mo(110)", "note": "The guest that began in the foot moved by 1.2 Å, and so has largely left that site.", "r²SCAN+rVV10": 0.55, "PBEsol": 0.49, "RPBE": 0.49}]}, {"quantity": "the energy in the edge, relative to that in the terrace, in eV", "methods_and_checks": [{"for": ["the A step (close-packed, with a square microfacet) on Cu(111)", "the step along [1-11] on Mo(110)"], "about": "Single points in VASP on PBEsol's structures, each stretched to the method's own bulk lattice, at 0 K and with no reconstruction. The method missed our check of whether guests gather at steps: r²SCAN+rVV10 matched 27 of 29 observations on our usual k-mesh, but so does always guessing steps. The cell's size is the largest numerical error that we found. In PBEsol tests of guests on Cu, Mo and Ru, terraces about 1.5 times as wide moved the binding by 0.01 to 0.12 eV, which is 5 to 40% of those over 0.1 eV."}, {"for": ["the B step (close-packed, with a triangular microfacet) on Cu(111)", "the step along [011] on Cu(100)"], "about": "Single points in VASP on PBEsol's structures, each stretched to the method's own bulk lattice, at 0 K and with no reconstruction. The k-mesh is about 1.4 times as dense each way as our usual one. The method missed our check of whether guests gather at steps: r²SCAN+rVV10 matched 27 of 29 observations on our usual k-mesh, but so does always guessing steps. The cell's size is the largest numerical error that we found. In PBEsol tests of guests on Cu, Mo and Ru, terraces about 1.5 times as wide moved the binding by 0.01 to 0.12 eV, which is 5 to 40% of those over 0.1 eV."}], "members": [{"member": "the A step (close-packed, with a square microfacet) on Cu(111)", "r²SCAN+rVV10": -0.45, "PBEsol": -0.4}, {"member": "the B step (close-packed, with a triangular microfacet) on Cu(111)", "note": "The binding is unusually sensitive to the k-mesh.", "r²SCAN+rVV10": -0.42, "PBEsol": -0.38, "RPBE": -0.33}, {"member": "the step along [011] on Cu(100)", "r²SCAN+rVV10": -0.28, "PBEsol": -0.24, "RPBE": -0.24}, {"member": "the step along [1-11] on Mo(110)", "note": "The guest that began in the foot moved by 1.2 Å, and so has largely left that site.", "r²SCAN+rVV10": -0.55, "PBEsol": -0.49, "RPBE": -0.49}]}, {"quantity": "the energy in the foot, relative to that in the terrace, in eV", "methods_and_checks": [{"for": ["the A step (close-packed, with a square microfacet) on Cu(111)", "the step along [1-11] on Mo(110)"], "about": "Single points in VASP on PBEsol's structures, each stretched to the method's own bulk lattice, at 0 K and with no reconstruction. The method missed our check of whether guests gather at steps: r²SCAN+rVV10 matched 27 of 29 observations on our usual k-mesh, but so does always guessing steps. The cell's size is the largest numerical error that we found. In PBEsol tests of guests on Cu, Mo and Ru, terraces about 1.5 times as wide moved the binding by 0.01 to 0.12 eV, which is 5 to 40% of those over 0.1 eV."}, {"for": ["the B step (close-packed, with a triangular microfacet) on Cu(111)", "the step along [011] on Cu(100)"], "about": "Single points in VASP on PBEsol's structures, each stretched to the method's own bulk lattice, at 0 K and with no reconstruction. The k-mesh is about 1.4 times as dense each way as our usual one. The method missed our check of whether guests gather at steps: r²SCAN+rVV10 matched 27 of 29 observations on our usual k-mesh, but so does always guessing steps. The cell's size is the largest numerical error that we found. In PBEsol tests of guests on Cu, Mo and Ru, terraces about 1.5 times as wide moved the binding by 0.01 to 0.12 eV, which is 5 to 40% of those over 0.1 eV."}], "members": [{"member": "the A step (close-packed, with a square microfacet) on Cu(111)", "r²SCAN+rVV10": 0.51, "PBEsol": 0.43, "RPBE": 0.38}, {"member": "the B step (close-packed, with a triangular microfacet) on Cu(111)", "note": "The binding is unusually sensitive to the k-mesh.", "r²SCAN+rVV10": 1.1, "PBEsol": 0.97, "RPBE": 0.81}, {"member": "the step along [011] on Cu(100)", "r²SCAN+rVV10": 0.63, "PBEsol": 0.56, "RPBE": 0.48}, {"member": "the step along [1-11] on Mo(110)", "note": "The guest that began in the foot moved by 1.2 Å, and so has largely left that site.", "r²SCAN+rVV10": 1.49, "PBEsol": 1.38, "RPBE": 1.31}], "agreement": {"margin": 0.05, "all methods": {"on_each_member's_sign": {"agree": 4, "disagree": 0}, "on_each_pair's_order": {"agree": 6, "disagree": 0}}, "PBEsol against r²SCAN+rVV10": {"on_each_member's_sign": {"agree": 4, "disagree": 0}, "on_each_pair's_order": {"agree": 6, "disagree": 0}, "mean_difference": -0.0975, "mean_absolute_difference_as_percent_of_the_mean_size": 10.5, "mean_absolute_difference_in_changes_between_members_as_percent_of_their_mean_size": 6.2}, "RPBE against r²SCAN+rVV10": {"on_each_member's_sign": {"agree": 4, "disagree": 0}, "on_each_pair's_order": {"agree": 6, "disagree": 0}, "mean_difference": -0.188, "mean_absolute_difference_as_percent_of_the_mean_size": 20.1, "mean_absolute_difference_in_changes_between_members_as_percent_of_their_mean_size": 15.0}}}, {"quantity": "the energy added against the step, relative to that in the terrace, in eV", "methods_and_checks": [{"for": ["the A step (close-packed, with a square microfacet) on Cu(111)", "the step along [1-11] on Mo(110)"], "about": "Single points in VASP on PBEsol's structures, each stretched to the method's own bulk lattice, at 0 K and with no reconstruction. The method missed our check of whether guests gather at steps: r²SCAN+rVV10 matched 27 of 29 observations on our usual k-mesh, but so does always guessing steps. The cell's size is the largest numerical error that we found. In PBEsol tests of guests on Cu, Mo and Ru, terraces about 1.5 times as wide moved the binding by 0.01 to 0.12 eV, which is 5 to 40% of those over 0.1 eV."}, {"for": ["the B step (close-packed, with a triangular microfacet) on Cu(111)", "the step along [011] on Cu(100)"], "about": "Single points in VASP on PBEsol's structures, each stretched to the method's own bulk lattice, at 0 K and with no reconstruction. The k-mesh is about 1.4 times as dense each way as our usual one. The method missed our check of whether guests gather at steps: r²SCAN+rVV10 matched 27 of 29 observations on our usual k-mesh, but so does always guessing steps. The cell's size is the largest numerical error that we found. In PBEsol tests of guests on Cu, Mo and Ru, terraces about 1.5 times as wide moved the binding by 0.01 to 0.12 eV, which is 5 to 40% of those over 0.1 eV."}], "members": [{"member": "the A step (close-packed, with a square microfacet) on Cu(111)"}, {"member": "the B step (close-packed, with a triangular microfacet) on Cu(111)", "note": "The binding is unusually sensitive to the k-mesh.", "r²SCAN+rVV10": -0.18, "PBEsol": -0.12, "RPBE": -0.11}, {"member": "the step along [011] on Cu(100)", "r²SCAN+rVV10": -0.08, "PBEsol": -0.03, "RPBE": -0.09}, {"member": "the step along [1-11] on Mo(110)", "note": "The guest that began in the foot moved by 1.2 Å, and so has largely left that site.", "r²SCAN+rVV10": -0.4, "PBEsol": -0.34, "RPBE": -0.39}]}, {"quantity": "the energy added on the terrace, relative to that in the terrace, in eV", "methods_and_checks": [{"for": ["the A step (close-packed, with a square microfacet) on Cu(111)", "the step along [1-11] on Mo(110)"], "about": "Single points in VASP on PBEsol's structures, each stretched to the method's own bulk lattice, at 0 K and with no reconstruction. The method missed our check of whether guests gather at steps: r²SCAN+rVV10 matched 27 of 29 observations on our usual k-mesh, but so does always guessing steps. The cell's size is the largest numerical error that we found. In PBEsol tests of guests on Cu, Mo and Ru, terraces about 1.5 times as wide moved the binding by 0.01 to 0.12 eV, which is 5 to 40% of those over 0.1 eV."}, {"for": ["the B step (close-packed, with a triangular microfacet) on Cu(111)", "the step along [011] on Cu(100)"], "about": "Single points in VASP on PBEsol's structures, each stretched to the method's own bulk lattice, at 0 K and with no reconstruction. The k-mesh is about 1.4 times as dense each way as our usual one. The method missed our check of whether guests gather at steps: r²SCAN+rVV10 matched 27 of 29 observations on our usual k-mesh, but so does always guessing steps. The cell's size is the largest numerical error that we found. In PBEsol tests of guests on Cu, Mo and Ru, terraces about 1.5 times as wide moved the binding by 0.01 to 0.12 eV, which is 5 to 40% of those over 0.1 eV."}], "members": [{"member": "the A step (close-packed, with a square microfacet) on Cu(111)", "r²SCAN+rVV10": 0.56, "PBEsol": 0.64, "RPBE": 0.48}, {"member": "the B step (close-packed, with a triangular microfacet) on Cu(111)", "note": "The binding is unusually sensitive to the k-mesh.", "r²SCAN+rVV10": 0.57, "PBEsol": 0.66, "RPBE": 0.52}, {"member": "the step along [011] on Cu(100)", "r²SCAN+rVV10": 0.24, "PBEsol": 0.31, "RPBE": 0.14}, {"member": "the step along [1-11] on Mo(110)", "note": "The guest that began in the foot moved by 1.2 Å, and so has largely left that site.", "r²SCAN+rVV10": 0.22, "PBEsol": 0.3, "RPBE": 0.11}], "agreement": {"margin": 0.05, "all methods": {"on_each_member's_sign": {"agree": 4, "disagree": 0}, "on_each_pair's_order": {"agree": 4, "disagree": 0, "too_close_to_tell": 2}}, "PBEsol against r²SCAN+rVV10": {"on_each_member's_sign": {"agree": 4, "disagree": 0}, "on_each_pair's_order": {"agree": 4, "disagree": 0, "too_close_to_tell": 2}, "mean_difference": 0.08, "mean_absolute_difference_as_percent_of_the_mean_size": 20.1, "mean_absolute_difference_in_changes_between_members_as_percent_of_their_mean_size": 4.4}, "RPBE against r²SCAN+rVV10": {"on_each_member's_sign": {"agree": 4, "disagree": 0}, "on_each_pair's_order": {"agree": 4, "disagree": 0, "too_close_to_tell": 2}, "mean_difference": -0.085, "mean_absolute_difference_as_percent_of_the_mean_size": 21.4, "mean_absolute_difference_in_changes_between_members_as_percent_of_their_mean_size": 14.6}}}]}